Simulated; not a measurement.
{"formula": "Co3Be2Ge", "space_group": "P-3m1", "property": "Bader charges", "method": {"name": "r²SCAN, with Bader's analysis of the density", "program": "our DFT code", "known_error": "In our tests on over 100 crystals, our DFT code's and VASP's mean charges of an element differed by 0.01 e in the median, and by about 0.3 e at most, in perchlorates, where our DFT code's match a calculation with all the electrons."}, "notes": ["Sites are numbered by element in the order of the structure's list, and are given only where an element's atoms differ by 0.05 e or more.", "A Bader charge is not an oxidation state: in a salt it's usually smaller, and in an alloy it also counts how the atoms share the space.", "Our own script averages the atoms' charges, and gives any maximum of the density on a bond between two like atoms of a non-metal or metalloid to those atoms.", "Electrons between the atoms, as in an electride, count as an atom's unless the density has a maximum there."], "structure": {"cell": {"a": 3.773, "c": 4.656}, "sites": [["Co", "1a", 0, 0, 0], ["Co", "2d", "1/3", "2/3", 0.3265], ["Be", "2d", "1/3", "2/3", 0.852], ["Ge", "1b", 0, 0, 0.5]], "relaxed_in": "r²SCAN", "starting_structure": "a guess, made by putting other elements into another crystal's structure, and relaxing or resizing it with learned potentials"}, "values": {"mean_charges_e": {"Co": -1.03, "Be": 1.55, "Ge": -0.02}, "charges_of_unlike_sites_e": {"Co1": -1.19, "Co2": -0.95}, "mean_basin_volumes_Å3": {"Co": 13.7, "Be": 2.1, "Ge": 12.0}}, "ground_state": {"method": "r²SCAN", "program": "our DFT code", "energy_above_hull_meV_per_atom": 0, "magnetic_order": "none"}, "run_times": {"this_property": ["Our DFT code, r²SCAN single point with Bader charges (6 atoms, 1,859 k-points): 22 s on 4 vCPUs (Intel Xeon)."]}}